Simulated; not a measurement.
{"series": "Local modes of an interstitial H paired with another defect, in Hf₀.₅Zr₀.₅O₂ in hafnia's polar orthorhombic form, with Hf and Zr in alternate (001) planes", "what_changes": "the partner, with the pair's charge", "about": "These values are gathered from the members' own records, and the series may have further members that aren't given here. A pair of members is compared in the methods that have both. The methods disagree on it if two put it in opposite orders, each by more than any stated margin, and it's otherwise too close to tell if one is within that margin. Signs are counted likewise. A percentage is null where the mean size is within the margin. Agreement between methods doesn't show that they're right.", "quantities": [{"quantity": "the harmonic wavenumber of the highest local vibrational mode of the defect's light atoms and their neighbours, in cm⁻¹", "methods_and_checks": ["Plane-wave PAW DFT in VASP, by finite displacements, in cells of 64 to 224 sites. Each method relaxes the defect itself, on one fixed lattice. A mode counts as local only outside the host's phonon bands, so a defect with none may still vibrate faster than one whose mode lies in a gap between them. Another method's value is for the mode that is highest in r²SCAN, though it may not be that method's own highest. It's r²SCAN's value times their ratio, which may be from a smaller cell or fewer k-points. A small v is a vacancy. For modes of H, r²SCAN passed a check against 43 measured lines, mostly stretches, in Si, Ge, III–V and II–VI compounds and oxides. Taking the anharmonic fundamental where one is given, it was 3.3% off on average and 12% at worst, and its changes between defects in one host were 15% off, with the right sign in all 61 that were over 3%. Ten of those stretches have only a harmonic value, which was 5% too high on average. With the same anharmonic shifts, HSE06 was about 4% off (mostly too high), PBEsol 6% (mostly too low) and RPBE 3%."], "members": [{"member": "v_Hf–H_i(-3)", "note": "In r²SCAN it lies 373% above the host's phonon bands. The light atom with the largest share is H (94%), which is nearest to O at 0.97 Å.", "r²SCAN": 3711.0, "HSE06": 3784.0, "PBEsol": 3586.0, "RPBE": 3661.0}, {"member": "v_O–H_i(+1)", "note": "In r²SCAN it lies 65% above the host's phonon bands. The light atom with the largest share is H (98%), which is nearest to Hf at 2.10 Å and Hf at 2.26 Å. The H is substitutional. Its form may be metastable in r²SCAN.", "r²SCAN": 1294.0, "HSE06": 1292.0, "PBEsol": 1251.0, "RPBE": 1305.0}, {"member": "v_O–H_i(-1)", "note": "In r²SCAN it lies 104% above the host's phonon bands. The light atom with the largest share is H (99%), which is nearest to Hf at 1.98 Å and Zr at 2.08 Å.", "r²SCAN": 1597.0, "HSE06": 1588.0, "PBEsol": 1549.0, "RPBE": 1608.0}, {"member": "v_O–H_i(-2)", "note": "In r²SCAN it lies 102% above the host's phonon bands. The light atom with the largest share is H (99%), which is nearest to Zr at 1.99 Å and Hf at 2.01 Å.", "r²SCAN": 1586.0, "HSE06": 1573.0, "PBEsol": 1506.0, "RPBE": 1583.0}, {"member": "v_O–H_i(-3)", "note": "In r²SCAN it lies 104% above the host's phonon bands. The light atom with the largest share is H (99%), which is nearest to Zr at 1.97 Å and Hf at 2.03 Å.", "r²SCAN": 1602.0, "HSE06": 1608.0, "PBEsol": 1557.0, "RPBE": 1607.0}, {"member": "v_Zr–H_i(-1)", "note": "In r²SCAN it lies 350% above the host's phonon bands. The light atom with the largest share is H (94%), which is nearest to O at 0.98 Å.", "r²SCAN": 3529.0, "HSE06": 3622.0, "PBEsol": 3311.0, "RPBE": 3418.0}, {"member": "v_Zr–H_i(-3)", "note": "In r²SCAN it lies 374% above the host's phonon bands. The light atom with the largest share is H (94%), which is nearest to O at 0.97 Å.", "r²SCAN": 3713.0, "HSE06": 3787.0, "PBEsol": 3588.0, "RPBE": 3663.0}, {"member": "H_i–H_i(-2)", "note": "In r²SCAN it lies 113% above the host's phonon bands. The light atom with the largest share is H (96%), which is nearest to Zr at 1.91 Å and O at 2.09 Å.", "r²SCAN": 1673.0, "HSE06": 1675.0, "PBEsol": 1628.0, "RPBE": 1656.0}, {"member": "H_i–H_i(0)", "note": "In r²SCAN it lies 434% above the host's phonon bands. The light atom with the largest share is H (51%), which is nearest to H at 0.74 Å and Zr at 2.08 Å.", "r²SCAN": 4188.0, "HSE06": 4247.0, "PBEsol": 3866.0, "RPBE": 4098.0}, {"member": "C_O–H_i(+1)", "note": "In r²SCAN it lies 289% above the host's phonon bands. The light atom with the largest share is H (93%), which is nearest to C at 1.09 Å and Hf at 2.51 Å. Its form may be metastable in r²SCAN.", "r²SCAN": 3052.0, "HSE06": 3080.0, "PBEsol": 2922.0, "RPBE": 3003.0}, {"member": "C_O–H_i(+3)", "note": "In r²SCAN it lies 284% above the host's phonon bands. The light atom with the largest share is H (93%), which is nearest to C at 1.09 Å and Zr at 2.42 Å. Its form may be metastable in r²SCAN.", "r²SCAN": 3009.0, "HSE06": 3044.0, "PBEsol": 2870.0, "RPBE": 2951.0}, {"member": "C_O–H_i(-1)", "note": "In r²SCAN it lies 279% above the host's phonon bands. The light atom with the largest share is H (92%), which is nearest to C at 1.10 Å and Hf at 2.17 Å.", "r²SCAN": 2971.0, "HSE06": 2987.0, "PBEsol": 2801.0, "RPBE": 2890.0}, {"member": "C_O–H_i(-3)", "note": "In r²SCAN it lies 94% above the host's phonon bands. The light atom with the largest share is H (98%), which is nearest to Zr at 1.97 Å and Hf at 2.02 Å. Its form may be metastable in r²SCAN.", "r²SCAN": 1517.0, "HSE06": 1516.0, "PBEsol": 1460.0, "RPBE": 1502.0}, {"member": "H_i–O_i(+1)", "note": "In r²SCAN it lies 362% above the host's phonon bands. The light atom with the largest share is H (94%), which is nearest to O at 0.97 Å and Hf at 2.45 Å.", "r²SCAN": 3622.0, "HSE06": 3704.0, "PBEsol": 3432.0, "RPBE": 3521.0}, {"member": "H_i–O_i(-1)", "note": "In r²SCAN it lies 317% above the host's phonon bands. The light atom with the largest share is H (94%), which is nearest to O at 0.98 Å and Zr at 2.32 Å.", "r²SCAN": 3271.0, "HSE06": 3400.0, "PBEsol": 2949.0, "RPBE": 3116.0}, {"member": "H_i–O_i(-3)", "note": "In r²SCAN it lies 110% above the host's phonon bands. The light atom with the largest share is H (98%), which is nearest to Zr at 1.93 Å and Hf at 2.07 Å.", "r²SCAN": 1645.0, "HSE06": 1641.0, "PBEsol": 1604.0, "RPBE": 1636.0}, {"member": "F_O–H_i(-2)", "note": "In r²SCAN it lies 118% above the host's phonon bands. The light atom with the largest share is H (99%), which is nearest to Zr at 1.92 Å and Hf at 2.04 Å.", "r²SCAN": 1707.0, "HSE06": 1701.0, "PBEsol": 1666.0, "RPBE": 1699.0}, {"member": "F_O–H_i(0)", "note": "In r²SCAN it lies 99% above the host's phonon bands. The light atom with the largest share is H (98%), which is nearest to Hf at 1.97 Å and F at 2.05 Å.", "r²SCAN": 1559.0, "HSE06": 1544.0, "RPBE": 1562.0}, {"member": "Mg_Hf–H_i(-1)", "note": "In r²SCAN it lies 364% above the host's phonon bands. The light atom with the largest share is H (94%), which is nearest to O at 0.97 Å and Zr at 2.47 Å.", "r²SCAN": 3638.0, "HSE06": 3709.0, "PBEsol": 3448.0, "RPBE": 3560.0}, {"member": "Al_Hf–H_i(-2)", "note": "In r²SCAN it lies 98% above the host's phonon bands. The light atom with the largest share is H (98%), which is nearest to Zr at 1.97 Å and O at 2.11 Å.", "r²SCAN": 1550.0, "HSE06": 1536.0, "PBEsol": 1490.0, "RPBE": 1541.0}, {"member": "Al_Hf–H_i(0)", "note": "In r²SCAN it lies 345% above the host's phonon bands. The light atom with the largest share is H (94%), which is nearest to O at 0.98 Å and Zr at 2.46 Å.", "r²SCAN": 3487.0, "HSE06": 3579.0, "PBEsol": 3247.0, "RPBE": 3344.0}, {"member": "Al_Zr–H_i(-2)", "note": "In r²SCAN it lies 95% above the host's phonon bands. The light atom with the largest share is H (98%), which is nearest to Hf at 1.98 Å and O at 2.13 Å.", "r²SCAN": 1526.0, "HSE06": 1511.0, "PBEsol": 1462.0, "RPBE": 1521.0}, {"member": "Al_Zr–H_i(0)", "note": "In r²SCAN it lies 343% above the host's phonon bands. The light atom with the largest share is H (94%), which is nearest to O at 0.98 Å and Hf at 2.46 Å.", "r²SCAN": 3469.0, "HSE06": 3564.0, "PBEsol": 3243.0, "RPBE": 3350.0}, {"member": "Si_Hf–H_i(+1)", "note": "In r²SCAN it lies 349% above the host's phonon bands. The light atom with the largest share is H (94%), which is nearest to O at 0.98 Å and Zr at 2.51 Å. Its form may be metastable in r²SCAN.", "r²SCAN": 3516.0, "HSE06": 3610.0, "PBEsol": 3221.0, "RPBE": 3330.0}, {"member": "Si_Hf–H_i(-1)", "note": "In r²SCAN it lies 248% above the host's phonon bands. The light atom with the largest share is H (97%), which is nearest to Si at 1.40 Å.", "r²SCAN": 2725.0, "HSE06": 2719.0, "PBEsol": 2584.0, "RPBE": 2682.0}, {"member": "Sc_Hf–H_i(+1)", "note": "In r²SCAN it lies 347% above the host's phonon bands. The light atom with the largest share is H (94%), which is nearest to O at 0.98 Å and Sc at 2.29 Å.", "r²SCAN": 3506.0, "HSE06": 3590.0, "PBEsol": 3277.0, "RPBE": 3417.0}, {"member": "Sc_Hf–H_i(-2)", "note": "In r²SCAN it lies 97% above the host's phonon bands. The light atom with the largest share is H (98%), which is nearest to Zr at 1.96 Å and Hf at 1.99 Å.", "r²SCAN": 1545.0, "HSE06": 1542.0, "PBEsol": 1487.0, "RPBE": 1534.0}, {"member": "Sc_Hf–H_i(0)", "note": "In r²SCAN it lies 362% above the host's phonon bands. The light atom with the largest share is H (94%), which is nearest to O at 0.97 Å and Sc at 2.37 Å.", "r²SCAN": 3618.0, "HSE06": 3691.0, "PBEsol": 3424.0, "RPBE": 3530.0}, {"member": "Ti_Hf–H_i(+1)", "note": "In r²SCAN it lies 362% above the host's phonon bands. The light atom with the largest share is H (94%), which is nearest to O at 0.97 Å and Ti at 2.34 Å.", "r²SCAN": 3624.0, "HSE06": 3694.0, "PBEsol": 3437.0, "RPBE": 3537.0}, {"member": "Ti_Hf–H_i(-3)", "note": "In r²SCAN it lies 97% above the host's phonon bands. The light atom with the largest share is H (98%), which is nearest to Zr at 1.96 Å and Hf at 1.96 Å.", "r²SCAN": 1546.0, "HSE06": 1538.0, "PBEsol": 1488.0, "RPBE": 1534.0}, {"member": "Ti_Hf–H_i(0)", "note": "In r²SCAN it lies 361% above the host's phonon bands. The light atom with the largest share is H (94%), which is nearest to O at 0.97 Å and Ti at 2.31 Å.", "r²SCAN": 3616.0, "HSE06": 3686.0, "PBEsol": 3426.0, "RPBE": 3529.0}, {"member": "Ga_Hf–H_i(-2)", "note": "In r²SCAN it lies 95% above the host's phonon bands. The light atom with the largest share is H (98%), which is nearest to Zr at 1.96 Å and Hf at 1.98 Å. Its form may be metastable in r²SCAN.", "r²SCAN": 1532.0, "HSE06": 1532.0, "PBEsol": 1474.0, "RPBE": 1518.0}, {"member": "Ga_Hf–H_i(0)", "note": "In r²SCAN it lies 342% above the host's phonon bands. The light atom with the largest share is H (94%), which is nearest to O at 0.98 Å and Zr at 2.44 Å.", "r²SCAN": 3462.0, "HSE06": 3562.0, "PBEsol": 3219.0, "RPBE": 3334.0}, {"member": "Sr_Hf–H_i(-1)", "note": "In r²SCAN it lies 361% above the host's phonon bands. The light atom with the largest share is H (94%), which is nearest to O at 0.97 Å and Zr at 2.41 Å.", "r²SCAN": 3613.0, "HSE06": 3685.0, "PBEsol": 3399.0, "RPBE": 3526.0}, {"member": "Sr_Hf–H_i(-3)", "note": "In r²SCAN it lies 88% above the host's phonon bands. The light atom with the largest share is H (98%), which is nearest to Zr at 2.01 Å and Hf at 2.05 Å.", "r²SCAN": 1472.0, "HSE06": 1463.0, "PBEsol": 1411.0, "RPBE": 1457.0}, {"member": "Y_Hf–H_i(-2)", "note": "In r²SCAN it lies 90% above the host's phonon bands. The light atom with the largest share is H (98%), which is nearest to Zr at 1.99 Å and Hf at 2.09 Å.", "r²SCAN": 1488.0, "HSE06": 1484.0, "PBEsol": 1434.0, "RPBE": 1477.0}, {"member": "Y_Hf–H_i(0)", "note": "In r²SCAN it lies 358% above the host's phonon bands. The light atom with the largest share is H (94%), which is nearest to O at 0.97 Å and Zr at 2.42 Å.", "r²SCAN": 3587.0, "HSE06": 3661.0, "PBEsol": 3373.0, "RPBE": 3495.0}, {"member": "Y_Zr–H_i(-2)", "note": "In r²SCAN it lies 86% above the host's phonon bands. The light atom with the largest share is H (98%), which is nearest to Hf at 2.01 Å and Zr at 2.06 Å.", "r²SCAN": 1462.0, "HSE06": 1455.0, "PBEsol": 1406.0, "RPBE": 1457.0}, {"member": "Y_Zr–H_i(0)", "note": "In r²SCAN it lies 356% above the host's phonon bands. The light atom with the largest share is H (94%), which is nearest to O at 0.97 Å and Y at 2.44 Å.", "r²SCAN": 3574.0, "HSE06": 3652.0, "PBEsol": 3372.0, "RPBE": 3482.0}, {"member": "La_Hf–H_i(-2)", "note": "In r²SCAN it lies 88% above the host's phonon bands. The light atom with the largest share is H (98%), which is nearest to Zr at 2.01 Å and Hf at 2.15 Å.", "r²SCAN": 1474.0, "HSE06": 1477.0, "PBEsol": 1413.0, "RPBE": 1461.0}, {"member": "La_Hf–H_i(0)", "note": "In r²SCAN it lies 356% above the host's phonon bands. The light atom with the largest share is H (94%), which is nearest to O at 0.97 Å and Zr at 2.41 Å.", "r²SCAN": 3577.0, "HSE06": 3649.0, "PBEsol": 3353.0, "RPBE": 3488.0}, {"member": "La_Zr–H_i(-2)", "note": "In r²SCAN it lies 82% above the host's phonon bands. The light atom with the largest share is H (98%), which is nearest to Hf at 2.04 Å and Zr at 2.11 Å.", "r²SCAN": 1428.0, "HSE06": 1445.0, "PBEsol": 1390.0, "RPBE": 1439.0}, {"member": "La_Zr–H_i(0)", "note": "In r²SCAN it lies 358% above the host's phonon bands. The light atom with the largest share is H (94%), which is nearest to O at 0.97 Å and Hf at 2.40 Å.", "r²SCAN": 3586.0, "HSE06": 3656.0, "PBEsol": 3361.0, "RPBE": 3501.0}, {"member": "Ta_Hf–H_i(-1)", "note": "In r²SCAN it lies 112% above the host's phonon bands. The light atom with the largest share is H (99%), which is nearest to Ta at 1.82 Å and Zr at 2.03 Å.", "r²SCAN": 1659.0, "HSE06": 1664.0, "PBEsol": 1601.0, "RPBE": 1620.0}, {"member": "Ta_Hf–H_i(-2)", "note": "In r²SCAN it lies 136% above the host's phonon bands. The light atom with the largest share is H (99%), which is nearest to Ta at 1.79 Å and O at 2.09 Å.", "r²SCAN": 1848.0, "HSE06": 1836.0, "PBEsol": 1797.0, "RPBE": 1842.0}, {"member": "Ta_Hf–H_i(0)", "note": "In r²SCAN it lies 127% above the host's phonon bands. The light atom with the largest share is H (99%), which is nearest to Ta at 1.78 Å and O at 2.06 Å.", "r²SCAN": 1781.0, "HSE06": 1776.0, "PBEsol": 1667.0, "RPBE": 1732.0}, {"member": "W_Hf–H_i(+1)", "note": "In r²SCAN it lies 354% above the host's phonon bands. The light atom with the largest share is H (94%), which is nearest to O at 0.97 Å and W at 2.41 Å.", "r²SCAN": 3562.0, "HSE06": 3641.0, "PBEsol": 3357.0, "RPBE": 3467.0}, {"member": "W_Hf–H_i(-1)", "note": "In r²SCAN it lies 144% above the host's phonon bands. The light atom with the largest share is H (99%), which is nearest to W at 1.71 Å and O at 2.01 Å.", "r²SCAN": 1910.0, "HSE06": 1907.0, "PBEsol": 1842.0, "RPBE": 1867.0}, {"member": "W_Hf–H_i(-2)", "note": "In r²SCAN it lies 152% above the host's phonon bands. The light atom with the largest share is H (99%), which is nearest to W at 1.71 Å and O at 2.10 Å.", "r²SCAN": 1979.0, "HSE06": 1956.0, "PBEsol": 1912.0, "RPBE": 1961.0}, {"member": "W_Hf–H_i(0)", "note": "In r²SCAN it lies 167% above the host's phonon bands. The light atom with the largest share is H (99%), which is nearest to W at 1.66 Å and O at 2.02 Å.", "r²SCAN": 2092.0, "HSE06": 2117.0, "PBEsol": 1941.0, "RPBE": 2011.0}], "agreement": {"margin": 10.0, "all methods": {"on_each_member's_sign": {"agree": 50, "disagree": 0}, "on_each_pair's_order": {"agree": 1178, "disagree": 5, "too_close_to_tell": 42}}, "HSE06 against r²SCAN": {"on_each_member's_sign": {"agree": 50, "disagree": 0}, "on_each_pair's_order": {"agree": 1188, "disagree": 0, "too_close_to_tell": 37}, "mean_difference": 33.6, "mean_absolute_difference_as_percent_of_the_mean_size": 1.6, "mean_absolute_difference_in_changes_between_members_as_percent_of_their_mean_size": 4.5}, "RPBE against r²SCAN": {"on_each_member's_sign": {"agree": 50, "disagree": 0}, "on_each_pair's_order": {"agree": 1192, "disagree": 3, "too_close_to_tell": 30}, "mean_difference": -53.5, "mean_absolute_difference_as_percent_of_the_mean_size": 2.2, "mean_absolute_difference_in_changes_between_members_as_percent_of_their_mean_size": 5.1}, "PBEsol against r²SCAN": {"on_each_member's_sign": {"agree": 49, "disagree": 0}, "on_each_pair's_order": {"agree": 1141, "disagree": 3, "too_close_to_tell": 32}, "mean_difference": -135.0, "mean_absolute_difference_as_percent_of_the_mean_size": 5.3, "mean_absolute_difference_in_changes_between_members_as_percent_of_their_mean_size": 8.8}}}]}